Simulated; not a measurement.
{"property": "segregation of a dopant, solute or vacancy to a planar fault", "host": "GaN", "host_structure": "wurtzite", "fault": "prismatic stacking fault on (1 1 -2 0), with a shift of 1/2[1 -1 0 1]", "guest": "Ge on a site of Ga, at a charge of +1", "series": ["Guests on sites of Ga at the prismatic stacking fault on (1 1 -2 0), with a shift of 1/2[1 -1 0 1] in wurtzite GaN"], "definition": "A segregation energy is that of the cell with the guest at a site, less that with it at the reference, 12.0 Å from the fault's middle. A negative one means that the fault binds the guest. The cell has a uniform background of opposite charge, and no free carriers. The record is for this charge alone, which needn't be the stable one.", "method": "r²SCAN, with plane waves and PAW, in a fixed periodic cell of 240 sites, in which the faults lie 24 Å apart and the guest 10.4 Å from its images. The learned potential PET-MAD, which knows no charge, relaxed 24 starts, with the guest or its neighbours pushed off each site. r²SCAN relaxed every atom, from each ideal site, shaken and without symmetry. The plane waves faded out smoothly about a cutoff of 510 eV, with Gaussian smearing of 0.01 eV, and energies are taken to zero width. The k-mesh was 2×2×1, shifted off Γ. The DFT code's search for lower electronic states ran on each final structure, and included magnetic ones. HSE06 and PBEsol repeated the main sites as single points on r²SCAN's structures, at 480 and 480 eV. The structures were scaled by 1.000 for PBEsol, which brings the pure host to that functional's own volume. There is no spin–orbit coupling, and no vibration or temperature. Neighbours are listed out to 2.37 Å, or to 1.22 times the nearest one's distance if that is more.", "known_errors": "No segregation energy has been checked against a measurement. Wider or longer cells moved ten guests' energies by 0.003 eV (3%) on average, and at most by 0.019. A search with about three times the starts, and harder shakes, changed one of 32 cases drawn at random by over 0.01 eV: an interstitial H, by 0.08. None of those guests had a lone pair.", "segregation_energy_on_the_site_nearest_the_fault's_middle_eV": {"r2SCAN": 0.039, "HSE06": 0.036, "PBEsol": 0.026}, "agreement": "The methods agree on the sign. They span 0.013, or 39% of their mean size.", "lowest_site_near_the_fault": {"height_ang": 2.47, "segregation_energy_eV": {"r2SCAN": -0.121, "HSE06": -0.122, "PBEsol": -0.114}}, "sites": [{"height_ang": 0.92, "segregation_energy_eV": {"r2SCAN": 0.039, "HSE06": 0.036, "PBEsol": 0.026}, "r2SCAN": {"without_the_guest": {"neighbours_ang": "1 N at 1.914, 1 N at 1.942, 1 N at 1.960, 1 N at 2.017", "bader_charge_e": 1.65}, "neighbours_ang": "1 N at 1.861, 1 N at 1.875, 1 N at 1.895, 1 N at 1.918", "move_off_the_site_ang": 0.03, "bader_charge_e": 2.03, "gap_on_a_mesh_that_misses_the_band_edges_eV": 3.07}}, {"height_ang": 2.47, "segregation_energy_eV": {"r2SCAN": -0.121, "HSE06": -0.122, "PBEsol": -0.114}, "r2SCAN": {"without_the_guest": {"neighbours_ang": "1 N at 1.902, 1 N at 1.936, 1 N at 1.945, 1 N at 1.954", "bader_charge_e": 1.68}, "neighbours_ang": "1 N at 1.842, 1 N at 1.874, 2 N at 1.885", "move_off_the_site_ang": 0.01, "bader_charge_e": 2.09, "gap_on_a_mesh_that_misses_the_band_edges_eV": 3.08}}, {"height_ang": 4.07, "segregation_energy_eV": {"r2SCAN": 0.016}, "r2SCAN": {"without_the_guest": {"neighbours_ang": "2 N at 1.945, 2 N at 1.950", "bader_charge_e": 1.67}, "neighbours_ang": "2 N at 1.878, 2 N at 1.885", "move_off_the_site_ang": 0.0, "bader_charge_e": 2.07, "gap_on_a_mesh_that_misses_the_band_edges_eV": 3.07}}, {"height_ang": 5.66, "segregation_energy_eV": {"r2SCAN": -0.008}, "r2SCAN": {"without_the_guest": {"neighbours_ang": "3 N at 1.945, 1 N at 1.954", "bader_charge_e": 1.67}, "neighbours_ang": "3 N at 1.879, 1 N at 1.889", "move_off_the_site_ang": 0.0, "bader_charge_e": 2.07, "gap_on_a_mesh_that_misses_the_band_edges_eV": 3.06}}, {"height_ang": -10.44, "segregation_energy_eV": {"r2SCAN": 0.001}, "r2SCAN": {"without_the_guest": {"neighbours_ang": "3 N at 1.946, 1 N at 1.953", "bader_charge_e": 1.67}, "neighbours_ang": "3 N at 1.879, 1 N at 1.889", "move_off_the_site_ang": 0.0, "bader_charge_e": 2.07, "gap_on_a_mesh_that_misses_the_band_edges_eV": 3.02}}, {"height_ang": 12.03, "role": "the reference", "stands_at_eV": 0.0, "r2SCAN": {"without_the_guest": {"neighbours_ang": "3 N at 1.946, 1 N at 1.953", "bader_charge_e": 1.67}, "neighbours_ang": "3 N at 1.879, 1 N at 1.888", "move_off_the_site_ang": 0.0, "bader_charge_e": 2.07, "gap_on_a_mesh_that_misses_the_band_edges_eV": 3.02}}], "clean_fault_r2SCAN": {"energy_mJ_per_m2": 1021, "expansion_along_the_normal_ang": 0.185, "volume_for_each_site_ang3": 11.47}, "perfect_crystal_r2SCAN": {"space_group": "P6_3mc (186)", "unstrained_cell_to_which_the_indices_refer": {"a_ang": 3.184, "b_ang": 3.184, "c_ang": 5.184, "alpha": 90.0, "beta": 90.0, "gamma": 120.0}, "bulk_modulus_at_fixed_shape_and_sites_GPa": 197, "unstrained_gap_eV": 2.37}, "structures_r2SCAN": {"about": "The atoms are those nearest the guest, in Å from it, with z along the fault's normal.", "cell_ang": [[10.369, 0.0, 0.0], [0.0, 11.029, 0.0], [-2.592, 0.0, 24.063]], "at_a_height_of_0.92_ang": ["Ge 0.000 0.000 0.000", "N 0.626 0.899 1.504", "N -1.874 0.071 0.002", "N 0.633 0.096 -1.784", "N 0.623 -1.814 0.028", "Ga -0.012 -1.863 -1.867", "Ga -0.014 2.771 1.541", "Ga -0.018 -0.012 3.172", "Ga -2.590 0.957 1.571", "Ga 2.607 0.954 1.554", "Ga -0.015 -2.768 1.585", "Ga 2.615 -1.828 0.014", "Ga -2.593 0.015 -1.866", "Ga 2.614 0.038 -1.842", "Ga -2.599 -1.878 -0.002", "N 3.249 0.072 0.002", "N -1.944 -1.886 -1.840", "Ga -0.015 0.973 -3.396"], "at_the_reference": ["Ge 0.000 0.000 0.000", "N 0.619 0.888 1.536", "N 0.619 0.888 -1.536", "N 0.618 -1.776 0.000", "N -1.888 0.000 0.000", "Ga -2.592 -1.860 0.000", "Ga -2.592 0.929 1.613", "Ga -2.592 0.929 -1.613", "Ga 2.614 -1.835 0.000", "Ga 2.614 0.917 1.590", "Ga 2.614 0.917 -1.590", "Ga -0.010 2.776 -1.586", "Ga -0.010 2.776 1.586", "Ga -0.010 -2.761 -1.614", "Ga -0.010 -2.761 1.614", "Ga -0.009 -0.016 -3.200", "Ga -0.009 -0.016 3.200", "N 3.236 0.000 0.000"]}, "run_times": ["r²SCAN relaxation of the perfect crystal, in the DFT code (4 atoms): 12 s on 8 vCPUs (AMD EPYC).", "a search of a boundary's structures on the learned potential PET-MAD (60 atoms): 46 s on 16 vCPUs (AMD EPYC).", "r²SCAN relaxation of a fault, with single points of it and of the perfect crystal, in the DFT code (60 atoms): 368 s on 16 vCPUs (AMD EPYC).", "a search of a guest's sites and forms on the learned potential PET-MAD (240 atoms): 140 s on 16 vCPUs (AMD EPYC).", "r²SCAN runs of the wide cell without a guest, in the DFT code, 2 runs (240 atoms): 24 to 142 s each on 16 vCPUs (AMD EPYC, Intel Xeon).", "r²SCAN relaxation and single point of a guest at one site, in the DFT code, 6 runs (240 atoms): 395 to 696 s each on 16 vCPUs (AMD EPYC, Intel Xeon).", "HSE06 single points on r²SCAN's structures, in the DFT code (240 atoms): 4,390 s on 32 vCPUs (AMD EPYC 9755).", "PBEsol search for the perfect crystal's volume, in the DFT code (4 atoms): 4 s on 8 vCPUs (AMD EPYC).", "PBEsol single points on r²SCAN's structures, in the DFT code, 3 runs (240 atoms): 162 to 209 s each on 16 vCPUs (AMD EPYC, Intel Xeon)."]}